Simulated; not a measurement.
{"property": "how strain changes a point defect's energies", "host": "rhombohedral LaAlO3", "formula": "LaAlO3", "defect": "Cr on a site of Al", "symbol": "Cr_Al", "method": "Plane-wave PAW DFT, in a supercell of 160 sites with one k-point away from Γ, Gaussian smearing of 0.01 eV and no symmetry, at 0 K and without vibrations, dispersion or spin–orbit coupling. Each charge starts from its own lowest site, structure and spin, which a search of many sites, rebonded shapes and random moves had found in r²SCAN and HSE06, without strain. HSE06 relaxed the atoms to 0.005 eV/Å without strain, and to 0.01 at each strain of the series. DD-r²SCAN and r²SCAN each moved the atoms again, without strain. Each method has its own lattice and elastic constants, and its cutoff's middle is 510 eV in HSE06, 570 eV in DD-r²SCAN and 570 eV in r²SCAN. DD-r²SCAN is a dielectric-dependent global hybrid on r²SCAN, whose 22.6% of exact exchange is the inverse of r²SCAN's optical permittivity. Each relaxed cell was searched for lower electronic states, with an open shell's net spin held. A strained one starts from the unstrained structure and magnetic order, so another form may come lower under strain. Dipoles come from the stress less the perfect supercell's, averaged over the defect's own symmetry. Charged formation energies have Kumagai and Oba's correction, with r²SCAN's static permittivity and its slope in the strain. Their dipoles take the band edge's own slope, in place of the program's estimated offset.", "known_error": "Against measurements, and as a share of their mean size, HSE06 missed the volumes of 12 dopants in Si, Ge, GaAs and diamond by 20% on average, the pressure shifts of 16 levels in Si, Ge, GaAs and InP by 19%, and the traceless dipoles of 6 defects in Si and diamond by 26%, with every clear sign right. Most of those levels' shifts are largely the band's own. No other host was checked, and so no oxide or nitride.", "definitions": "Strain and stress are positive in tension. The conventional cell's a lies along x and its b in the plane of x and y, and tensors are listed as xx, yy, zz, yz, xz and xy. The elastic dipole is minus the formation energy's slope in the strain, with the atoms' chemical potentials fixed. The relaxation volume is that energy's slope in the pressure, where 1 Å³ is 6.24 meV/GPa. It's the crystal's change of volume at a fixed number of sites. An atom's listed neighbours are only its nearest, and may leave out bonds that are over about a tenth longer. A charged defect's values depend on where its electrons go, and have the Fermi level tied to the valence band's top unless they name the conduction band. Where a strain splits either edge, dipoles and slopes take its mean, while the series takes the highest valence state and the lowest conduction one. Under biaxial strain the crystal is a film on the named plane with a free face, and under uniaxial stress a bar along the named direction with free sides, both by linear elasticity. Slopes are for the printed orientation under each equivalent plane or direction. The series takes at each sign the one that lowers the energy most, as if the defect could turn. Each charge is oriented and turned by itself, so the difference of two charges' printed slopes needn't be a level's. The values hold only for the printed form and its copies under the host's symmetry. Any form on an unlike site or along an unlike bond wasn't strained, though it can lie close in energy and have slopes of the other sign.", "notes": ["This host's stress is far from linear in a strain of 1%, so its elastic constants, and the volumes and slopes that rest on them, are rough.", "All the methods share a supercell and k-point that needn't have the host's symmetry. Where an unpaired electron has nearly equal orbitals to choose from, that can pick one or turn the dipole.", "At a biaxial strain of -2% in HSE06, the charge +2 may have changed its form, as an atom moved 0.19 Å and its energy is 238 meV higher than the stresses account for.", "The series has no value for the charge +2 at a biaxial strain of -1%, since the whole supercell distorted, so the strained host may not be stable around it.", "The series has no value for the charge +1 at a biaxial strain of -2% and a biaxial strain of -1%, since the whole supercell distorted, so the strained host may not be stable around it.", "At a biaxial strain of -2% in HSE06, the charge 0 may have changed its form, as its energy is 21 meV lower than the stresses account for."], "host_crystal": {"space_group": "R-3c", "a_b_c_Å": {"HSE06": [5.359, 5.359, 13.07], "DD-r²SCAN": [5.341, 5.341, 13.046], "r²SCAN": [5.369, 5.369, 13.111]}, "volume_per_atom_Å3": {"HSE06": 10.83, "DD-r²SCAN": 10.74, "r²SCAN": 10.91}, "bulk_modulus_GPa": {"HSE06": 200, "DD-r²SCAN": 211, "r²SCAN": 200}, "elastic_constants_in_HSE06_GPa": {"C11": 333, "C12": 166, "C13": 95, "C14": 47, "C24": -47, "C33": 425, "C44": 115, "C56": 47, "C66": 83}, "band_gap_eV": {"HSE06": 5.46, "DD-r²SCAN": 6.22, "r²SCAN": 4.39}, "gap_under_pressure_meV_per_GPa": {"HSE06": -9.1, "DD-r²SCAN": -8.3, "r²SCAN": -5.9}, "dipole_to_add_per_unit_charge_for_the_conduction_band_in_HSE06_eV": [-3.9, -3.9, 2.6, 0.0, 0.0, 0.0]}, "states": [{"charge": 2, "net_spin_μB": 1, "structure_in_HSE06": {"point_group_within_0.04_Å": "-1", "in_words": "One Cr has 6 O at 1.79 to 1.87 Å, and lies on a site of Al, which in the perfect crystal has 6 neighbours at a mean 1.90 Å. The largest moments, in μB, are 0.98 on Cr.", "nearest_atoms_Å": ["Cr 0.00 0.00 0.00", "O -1.35 -0.58 1.03", "O 1.35 0.58 -1.03", "O -0.21 -1.50 -1.09", "O 1.22 -0.95 1.05", "O 0.21 1.50 1.09", "O -1.22 0.95 -1.05"]}, "Bader_charges_and_volumes_in_HSE06": "Cr +2.28 e and 5.9 Å³; the perfect host's Al +2.59 e and 3.1 Å³; the perfect host's La +2.19 e and 16.3 Å³; the perfect host's O -1.59 e and 11.6 Å³", "elastic_dipole_eV": {"HSE06": [1.4, 1.9, 1.9, 0.4, 1.2, -0.1], "DD-r²SCAN": [1.5, 1.9, 2.1, 0.4, 1.1, -0.1], "r²SCAN": [1.7, 2.4, 2.2, 0.6, 1.3, -0.3]}, "relaxation_volume_Å3": {"HSE06": 1.4, "DD-r²SCAN": 1.4, "r²SCAN": 1.7}, "relaxation_volume_with_the_Fermi_level_at_the_conduction_band_Å3": {"HSE06": -1.5, "DD-r²SCAN": -1.3, "r²SCAN": -0.2}, "slopes_of_the_formation_energy": {"meV_per_%_of_biaxial_strain": {"(0 0 1)": {"HSE06": -25, "DD-r²SCAN": -25, "r²SCAN": -31}}, "meV_per_%_of_strain_under_uniaxial_stress": {"[1 0 0]": {"HSE06": 1, "DD-r²SCAN": 1, "r²SCAN": 2}, "[1 1 0]": {"HSE06": -1, "DD-r²SCAN": -2, "r²SCAN": 0}, "[0 1 0]": {"HSE06": -16, "DD-r²SCAN": -16, "r²SCAN": -23}}}}, {"charge": 1, "net_spin_μB": 2, "structure_in_HSE06": {"point_group_within_0.04_Å": "-1", "in_words": "One Cr has 6 O at 1.87 to 1.93 Å, and lies on a site of Al, which in the perfect crystal has 6 neighbours at a mean 1.90 Å. The largest moments, in μB, are 1.81 on Cr.", "nearest_atoms_Å": ["Cr 0.00 0.00 0.00", "O 1.23 -0.94 1.06", "O -1.23 0.94 -1.06", "O -1.40 -0.58 1.10", "O 1.40 0.58 -1.10", "O -0.23 -1.56 -1.10", "O 0.23 1.56 1.10"]}, "Bader_charges_and_volumes_in_HSE06": "Cr +2.14 e and 6.3 Å³", "elastic_dipole_eV": {"HSE06": [2.4, 2.3, 2.0, 1.2, 0.3, 0.2], "DD-r²SCAN": [2.6, 2.6, 2.3, 1.2, 0.2, 0.2], "r²SCAN": [2.6, 2.9, 2.3, 1.3, 0.2, 0.2]}, "relaxation_volume_Å3": {"HSE06": 1.8, "DD-r²SCAN": 1.9, "r²SCAN": 2.1}, "relaxation_volume_with_the_Fermi_level_at_the_conduction_band_Å3": {"HSE06": 0.3, "DD-r²SCAN": 0.6, "r²SCAN": 1.2}, "slopes_of_the_formation_energy": {"meV_per_%_of_biaxial_strain": {"(0 0 1)": {"HSE06": -38, "DD-r²SCAN": -42, "r²SCAN": -45}}, "meV_per_%_of_strain_under_uniaxial_stress": {"[1 0 0]": {"HSE06": -1, "DD-r²SCAN": -3, "r²SCAN": 1}, "[1 1 0]": {"HSE06": -13, "DD-r²SCAN": -15, "r²SCAN": -17}, "[0 1 0]": {"HSE06": -11, "DD-r²SCAN": -12, "r²SCAN": -14}}}}, {"charge": 0, "net_spin_μB": 3, "structure_in_HSE06": {"point_group_within_0.04_Å": "-3", "in_words": "One Cr has 6 O at 1.95 Å, and lies on a site of Al, which in the perfect crystal has 6 neighbours at a mean 1.90 Å. The largest moments, in μB, are 2.63 on Cr.", "nearest_atoms_Å": ["Cr 0.00 0.00 0.00", "O -0.22 1.58 1.11", "O 0.22 -1.58 -1.11", "O -1.26 -0.98 1.11", "O 1.26 0.98 -1.11", "O 1.48 -0.60 1.11", "O -1.48 0.60 -1.11"]}, "Bader_charges_and_volumes_in_HSE06": "Cr +1.88 e and 7.0 Å³", "elastic_dipole_eV": {"HSE06": [5.9, 5.9, 4.7, 0.0, 0.0, 0.0], "DD-r²SCAN": [6.4, 6.4, 5.3, 0.0, 0.0, 0.0], "r²SCAN": [5.8, 5.8, 4.7, 0.0, 0.0, 0.0]}, "relaxation_volume_Å3": {"HSE06": 4.4, "DD-r²SCAN": 4.6, "r²SCAN": 4.4}, "slopes_of_the_formation_energy": {"meV_per_%_of_biaxial_strain": {"(0 0 1)": {"HSE06": -97, "DD-r²SCAN": -106, "r²SCAN": -96}}, "meV_per_%_of_strain_under_uniaxial_stress": {"[1 0 0], [1 1 0], [0 1 0]": {"HSE06": -21, "DD-r²SCAN": -25, "r²SCAN": -21}}}}], "levels": [{"transition": "(+2/+1)", "above_the_valence_band_eV": {"HSE06": 0.45, "DD-r²SCAN": 0.61, "r²SCAN": 0.29}, "growth_of_its_distance_from_the_valence_band_meV_per_GPa": {"HSE06": 2, "DD-r²SCAN": 3, "r²SCAN": 3}, "growth_of_its_distance_from_the_conduction_band_meV_per_GPa": {"HSE06": -12, "DD-r²SCAN": -12, "r²SCAN": -9}}, {"transition": "(+1/0)", "above_the_valence_band_eV": {"HSE06": 1.45, "DD-r²SCAN": 1.66, "r²SCAN": 1.07}, "growth_of_its_distance_from_the_valence_band_meV_per_GPa": {"HSE06": 16, "DD-r²SCAN": 17, "r²SCAN": 14}, "growth_of_its_distance_from_the_conduction_band_meV_per_GPa": {"HSE06": -25, "DD-r²SCAN": -25, "r²SCAN": -20}}], "agreement_of_the_methods": "Each of the defect's volumes and slopes has 3 methods. Of the 15 that aren't close to zero, they agree on every sign, and their range is a median 21% of the largest size. They agree on the order of the charges' volumes.", "series_in_HSE06": {"hydrostatic_pressure": {"volume_change_%": [-1.5, 0.0, 1.5], "pressure_GPa": [3.1, 0.0, -2.89], "band_gap_eV": [5.426, 5.456, 5.486], "charge_+2": {"change_in_formation_energy_meV": [26, 0, -28], "the_same_at_the_conduction_band_meV": [-34, 0, 32], "mean_distance_from_Cr_to_its_6_nearest_O_Å": [1.836, 1.843, 1.85]}, "charge_+1": {"change_in_formation_energy_meV": [35, 0, -33], "the_same_at_the_conduction_band_meV": [5, 0, -3], "mean_distance_from_Cr_to_its_6_nearest_O_Å": [1.882, 1.891, 1.899]}, "charge_0": {"change_in_formation_energy_meV": [84, 0, -80], "mean_distance_from_Cr_to_its_6_nearest_O_Å": [1.939, 1.95, 1.96]}, "(+2/+1)_above_the_valence_band_eV": [0.461, 0.452, 0.447], "(+1/0)_above_the_valence_band_eV": [1.495, 1.446, 1.398]}, "biaxial_strain_on_(0 0 1)": {"strain_%": [-2.0, -1.0, 0.0, 1.0, 2.0], "stress_GPa": [-9.81, -4.72, 0.0, 4.4, 8.5], "volume_change_per_unit_strain": 1.55, "band_gap_eV": [5.244, 5.36, 5.456, 5.516, 5.526], "rise_of_the_valence_top_beyond_its_mean_slope_meV": [13, 3, 0, 23, 87], "charge_+2": {"change_in_formation_energy_meV": [99, null, 0, 18, 111], "the_same_at_the_conduction_band_meV": [-326, null, 0, 137, 250], "mean_distance_from_Cr_to_its_6_nearest_O_Å": [1.829, null, 1.843, 1.851, 1.858]}, "charge_+1": {"change_in_formation_energy_meV": [null, null, 0, -16, 9], "the_same_at_the_conduction_band_meV": [null, null, 0, 44, 78], "mean_distance_from_Cr_to_its_6_nearest_O_Å": [null, null, 1.891, 1.901, 1.91]}, "charge_0": {"change_in_formation_energy_meV": [164, 97, 0, -96, -191], "mean_distance_from_Cr_to_its_6_nearest_O_Å": [1.928, 1.937, 1.95, 1.962, 1.975]}, "(+2/+1)_above_the_valence_band_eV": [null, null, 0.452, 0.418, 0.35], "(+1/0)_above_the_valence_band_eV": [null, null, 1.446, 1.365, 1.246]}, "uniaxial_stress_along_[1 0 0]_unless_another_is_named": {"strain_%": [-1.0, 0.0, 1.0], "stress_GPa": [-2.82, 0.0, 3.0], "volume_change_per_unit_strain": 0.34, "band_gap_eV": [4.99, 5.456, 5.163], "rise_of_the_valence_top_beyond_its_mean_slope_meV": [78, 0, 32], "charge_+2": {"direction": ["[1 0 0]", null, "[0 1 0]"], "change_in_formation_energy_meV": [144, 0, 42], "the_same_at_the_conduction_band_meV": [-788, 0, -545], "mean_distance_from_Cr_to_its_6_nearest_O_Å": [1.842, 1.843, 1.845]}, "charge_+1": {"direction": ["[1 0 0]", null, "[1 1 0]"], "change_in_formation_energy_meV": [68, 0, 14], "the_same_at_the_conduction_band_meV": [-398, 0, -279], "mean_distance_from_Cr_to_its_6_nearest_O_Å": [1.889, 1.891, 1.893]}, "charge_0": {"change_in_formation_energy_meV": [16, 0, -24], "mean_distance_from_Cr_to_its_6_nearest_O_Å": [1.947, 1.95, 1.953]}, "(+2/+1)_above_the_valence_band_eV": [0.376, 0.452, 0.425], "(+1/0)_above_the_valence_band_eV": [1.393, 1.446, 1.407]}}, "run_times": ["HSE06 relaxation and search for lower states of the perfect supercell, in the DFT code (160 atoms): 37 s on one H200.", "HSE06 relaxation and search for lower states, in the DFT code, 4 runs (160 atoms): 33 to 77 s each on one H100.", "HSE06 relaxations and searches for lower states under strain of the perfect supercell, in the DFT code, 5 runs (160 atoms): 50 to 96 s each on one H200.", "HSE06 relaxations and searches for lower states under strain, in the DFT code, 3 runs (160 atoms): 208 to 465 s each on one H100.", "DD-r²SCAN relaxation and search for lower states of the perfect supercell, in the DFT code (160 atoms): 49 s on one H200.", "DD-r²SCAN relaxation and search for lower states, in the DFT code, 3 runs (160 atoms): 42 to 81 s each on one H100.", "r²SCAN relaxation and search for lower states of the perfect supercell, in the DFT code (160 atoms): 339 s on 8 vCPUs (AMD EPYC).", "r²SCAN relaxation and search for lower states, in the DFT code, 3 runs (160 atoms): 373 to 831 s each on 8 vCPUs (AMD EPYC 9755)."]}